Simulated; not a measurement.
{"material": "C2/m CuAl(11-2) on P2₁/c Ba₃P₁₄(011)", "family": "metals on semiconductors and insulators", "design": {"substrate": "Ba3P14", "film": "CuAl", "fit": 1}, "method": "One abrupt interface between two stoichiometric slabs in vacuum, at 0 K, with the film strained to the substrate. Indices are on the axes of each space group's standard setting. Each crystal was relaxed beforehand in r²SCAN+rVV10 in VASP. The learned potential PET-MAD ranked its faces and endings, and with D3 chose the arrangement, and but for magnetic metals and some other magnets set the film's thinning and inner displacements and each slab's far face, which DFT holds as they are. r²SCAN+rVV10 in our DFT code (PAW, 480 eV, dipole correction) relaxed up to 6 Å on each side of the interface, and the same atoms of each slab alone, for up to three pairs of endings. The values are those of the pair with the highest work of separation less the cost of its two cuts, which is the potential's less what the bare slabs gain in DFT. That pair's bare film is then compared, by its shape, with a table, made once beforehand, of the substrates that this library's calculations relaxed for the same cut of its face. Here the most like of them lies clearly above the lowest in a cell that tiles this one, of those with no more paired anions. So the film is also started from that lowest slab, strained to fit, and relaxed and run in the same way as the search's. It ends 0.18 J/m² lower, so the work of separation, the film's bare levels and the dipole are that film's. Band edges are those of the unstrained bulk crystals in HSE06, plus any spin–orbit shift, lined up by the atoms' potentials in each slab's middle, and followed to the interface along any field there. The spin–orbit shifts of Ba₃P₁₄ are from r²SCAN in VASP.", "check_against_measurements": {"summary": "The barriers were compared with published measurements on 249 pairs, whatever face was measured and with a pair's two barriers related by its measured gap, and were 0.45 eV off for electrons and 0.53 for holes (root mean square), with the largest misses on wide gaps. Their differences between two substrates under one metal beat predicting none, though for electrons only narrowly without the gaps of over 5 eV, but those between two metals on one substrate didn't: they were 0.44 eV off against 0.38, though 70% of those measured at 0.2 eV or more had the right sign. The works were compared with those of 62 pairs, mostly from liquid drops on ceramics or glass and then raised by 28% (the median by which the solid metals' calculated surface energies exceed their liquids' measured surface tensions), and were 0.76 J/m² too high on average, most of all on nitrides, SiC and diamond, and their differences were worse than predicting none (1.04 against 0.54 J/m²). The dipole is unchecked. Where two metals' barriers were calculated to differ by 0.65 eV or more, the measured difference was typically a third of that, so a ranking of metals is the calculation's, and may not hold in real contacts. The 25 electron barriers that were calculated at 0.6 eV or less, with 1.5 eV or more for holes, were 0.5 eV too low on average. About a fifth of the library was added after this comparison: most of its magnets, ordered alloys and semimetals, every crystal of over 24 atoms, and those with Pr, Nd or a noble gas. Eleven electron barriers with those metals, seven of them Cr's, were then 0.77 eV off, or 0.43 without Cr on BN, which was 2.2 eV too low. Three more were stopped unfinished.", "properties": {"electron barrier": {"bar": "missed, with an error in a change of substrate of 0.63 eV, against a bar of 0.40 and 1.31 for predicting no change", "least_change_taken_as_resolved": "0.65 eV"}, "hole barrier": {"bar": "missed, with an error in a change of substrate of 0.80 eV, against a bar of 0.40 and 1.71 for predicting no change", "least_change_taken_as_resolved": "0.8 eV"}}, "failed": {"a barrier's change between two metals on one substrate": "an error of 0.44 eV, against a bar of 0.40 and 0.38 for predicting no change", "work of separation": "an error in a change of 1.04 J/m², against a bar of 0.45 and 0.54 for predicting no change"}}, "known_limit": "Against measurements of liquid metals on crystals with a gap, this method's works of separation did worse than predicting no change. They are those of ideal, clean faces, and can be many times the measured ones, above all on diamond, SiC and nitrides.", "warnings": ["Only those faces of Ba₃P₁₄ that have small cells were tried, so it may have one of lower energy.", "Nothing tests how far the two crystals would react in time, or whether this interface could be grown. Other faces, endings or oxygen contents can give very different values."], "caution": "Some of these results are doubtful; see the notes after them.", "substrate": {"formula": "Ba3P14", "space_group": "P2_1/c", "lattice_lengths_A": [6.536, 12.994, 11.892], "face": "(011)", "cells_in_the_ending": 1, "outer_planes_before_relaxing": "P, BaP at 1.2 Å, P at 1.5 Å, P at 2.0 Å (the cut goes through a plane of P₂, and leaves it partly filled, with P)", "on_the_relaxed_bare_face": "each element's outermost atom lies at a depth of 0.0 Å for P and 1.5 Å for Ba", "hse06_gap_eV": 2.39, "r2scan_rvv10_gap_without_spin_orbit_coupling_eV": 1.98, "spin_orbit_coupling_included": true, "bare_ionisation_energy_eV": 5.38, "bare_electron_affinity_eV": 2.99}, "film": {"formula": "CuAl", "space_group": "C2/m", "lattice_lengths_A": [11.932, 4.062, 6.834], "face": "(11-2)", "cells_in_the_ending": 1, "outer_planes_before_relaxing": "Cu, Cu at 0.6 Å, CuAl at 1.1 Å, CuAl₂ at 1.7 Å", "on_the_relaxed_bare_face": "each element's outermost atom lies at a depth of 0.0 Å for Cu and 0.3 Å for Al", "note": "The lattice lengths are the unstrained crystal's, and the bare levels the strained film's.", "bare_work_function_eV": 4.42}, "fit": "2 cells of CuAl(11-2) on 1 of Ba₃P₁₄(011), with [1-10] along [100], in 107.1 Å² and 202 atoms; the film is strained by +3.7% and −4.0% in the plane and +0.4% along its normal", "values": {"electron_barrier_eV": 0.77, "hole_barrier_eV": 1.62, "work_of_separation_J_per_m2": 0.71, "shortest_distance_across_A": 2.22, "interface_dipole_eV": 0.67}, "standard_errors": {}, "definitions": {"electron_barrier_eV": "The substrate's conduction edge less the Fermi level.", "hole_barrier_eV": "The Fermi level less the substrate's valence edge.", "work_of_separation_J_per_m2": "The energy to part the interface into two relaxed slabs, with the film still strained.", "shortest_distance_across_A": "The shortest distance between an atom of the substrate and one of the film.", "interface_dipole_eV": "How far joining raises the film's levels against the substrate's, from where a common vacuum level puts them."}, "search": ["the learned potential PET-MAD, with D3's dispersion, relaxed 48 placings of 3 pairs of endings, and has a work of separation of 1.04 J/m² for this one, against its own bare slabs", "Ba₃P₁₄ ends, before relaxing and in one cell of its face, in P, BaP at 1.2 Å, P at 1.5 Å, P at 2.0 Å (the cut goes through a plane of P₂, and leaves it partly filled, with P)", "CuAl ends, before relaxing and in one cell of its face, in Cu, Cu at 0.6 Å, CuAl at 1.1 Å, CuAl₂ at 1.7 Å"], "other_endings": ["with CuAl ending in Cu, CuAl at 0.6 Å, CuAl₂ at 1.1 Å, CuAl at 1.5 Å, the search's own cells rank 0.10 J/m² behind in the same DFT, and that pair was taken no further", "with CuAl ending in CuAl, CuAl₂ at 0.6 Å, CuAl at 0.9 Å, CuAl at 1.4 Å, the search's own cells rank 0.16 J/m² behind in the same DFT, and that pair was taken no further"], "bonding": "shortest distance across 2.22 Å (Cu–P, the film's atom first); contacts within 1.17 times their covalent radii and 0.7 Å of both atoms' shortest: Cu–P 10.3 per nm² at 2.22–2.55 Å, Al–P 1.9 per nm² at 2.42–2.44 Å, Al–Ba 1.9 per nm² at 3.39–3.84 Å, Cu–Ba 0.9 per nm² at 3.97 Å", "structure": {"cell_A": [[6.536, 0.0, 0.0], [-0.079, 16.387, 0.0], [0.0, 0.0, 50.4]], "symbols": "P P Ba P P P P P P P Ba P P P P P Ba Ba P P P P P Ba P P P P P P P P Ba P P Ba P P P P P P P Ba P P P P P P Ba Ba P P P P P Ba P P P P P P P P Ba P P Ba P P P P P P P P Ba P P P P P Ba Ba P P P P P Ba P P P P P P P Ba P P Al Al Cu Al Cu Al Al Cu Cu Cu Al Al Cu Al Cu Al Al Cu Cu Cu Al Al Cu Al Cu Al Al Cu Cu Cu Al Al Cu Al Cu Al Al Cu Cu Cu Al Al Cu Al Cu Al Al Cu Cu Cu Al Al Cu Al Cu Al Al Cu Cu Cu Al Al Cu Al Cu Al Al Cu Cu Cu Al Al Cu Al Cu Al Al Cu Cu Cu Al Al Cu Al Cu Al Al Cu Cu Cu Al Al Cu Al Cu Al Al Cu Cu Cu", "substrate_atoms": 102, "positions_from_the_learned_potential_A": [[4.07, 11.39, 6.6], [2.62, 12.72, 7.41], [1.8, 9.46, 8.07], [5.43, 11.33, 8.31], [5.77, 13.47, 8.7], [3.74, 14.06, 8.8], [0.5, 6.12, 9.14], [2.55, 6.59, 9.64], [4.07, 10.75, 9.95], [2.62, 12.31, 9.7], [1.18, 15.76, 10.08], [5.82, 7.81, 10.04], [5.3, 1.7, 10.52], [0.72, 9.05, 11.08], [6.01, 5.81, 11.1], [2.2, 7.53, 11.6], [3.24, 4.07, 11.62], [6.4, 12.14, 11.67], [4.1, 0.33, 11.74], [0.24, 2.2, 12.0], [5.55, 15.29, 12.38], [0.91, 6.11, 12.67], [0.51, 0.3, 13.25], [5.05, 8.33, 13.41], [3.47, 12.19, 13.41], [2.03, 13.77, 13.47], [3.75, 1.39, 13.63], [5.77, 1.99, 14.04], [2.46, 10.35, 14.17], [3.96, 5.45, 14.52], [0.44, 10.9, 14.64], [0.8, 13.01, 15.12], [4.48, 15.01, 15.37], [2.56, 6.71, 15.58], [3.74, 11.55, 15.59], [1.82, 3.24, 15.8], [5.5, 5.24, 16.05], [5.86, 7.36, 16.53], [2.34, 12.8, 16.66], [3.84, 7.9, 17.0], [0.53, 16.27, 17.13], [2.63, 0.47, 17.54], [4.27, 4.48, 17.71], [1.25, 9.93, 17.76], [2.83, 6.07, 17.76], [5.87, 1.56, 17.93], [5.33, 12.09, 18.47], [0.73, 2.91, 18.86], [6.06, 16.01, 19.11], [2.27, 1.48, 19.46], [3.15, 14.28, 19.55], [6.46, 6.08, 19.55], [4.11, 10.69, 19.63], [0.24, 12.55, 19.99], [5.65, 9.26, 20.23], [1.05, 0.08, 20.62], [0.51, 10.61, 21.17], [5.13, 2.24, 21.33], [3.55, 6.1, 21.33], [2.1, 7.69, 21.38], [3.75, 11.7, 21.55], [5.77, 12.29, 21.96], [2.54, 4.27, 22.09], [3.96, 15.75, 22.44], [0.52, 4.81, 22.56], [0.88, 6.93, 23.04], [4.56, 8.93, 23.29], [2.64, 0.62, 23.5], [3.82, 5.46, 23.51], [1.82, 13.54, 23.72], [5.5, 15.54, 23.97], [5.94, 1.27, 24.45], [2.42, 6.72, 24.57], [3.92, 1.82, 24.92], [0.61, 10.18, 25.05], [2.63, 10.78, 25.46], [4.27, 14.78, 25.63], [2.83, 16.37, 25.68], [1.33, 3.84, 25.68], [5.9, 11.86, 25.89], [5.67, 6.14, 26.9], [0.78, 13.23, 26.77], [6.19, 9.93, 27.1], [2.34, 11.81, 27.36], [3.16, 8.11, 27.48], [6.36, 16.34, 27.4], [4.35, 4.64, 27.85], [0.5, 6.5, 28.51], [5.97, 3.21, 28.29], [1.17, 10.4, 28.57], [0.64, 4.45, 29.62], [5.24, 12.46, 29.19], [3.84, 15.43, 29.62], [2.74, 0.65, 28.84], [3.85, 5.7, 29.79], [5.87, 6.13, 30.39], [2.47, 13.68, 30.13], [0.62, 14.78, 30.42], [1.1, 0.54, 30.25], [4.71, 2.33, 30.91], [4.14, 15.69, 31.83], [1.91, 1.59, 32.02], [2.13, 4.18, 43.63], [1.85, 0.12, 43.61], [0.15, 2.44, 43.71], [6.19, 4.98, 43.8], [5.97, 15.56, 43.39], [4.51, 1.08, 43.35], [3.72, 14.43, 43.04], [4.46, 3.55, 42.93], [2.45, 2.14, 42.38], [0.36, 0.87, 41.72], [1.08, 14.6, 41.81], [0.34, 3.33, 41.42], [5.31, 13.47, 41.25], [4.97, 15.91, 41.07], [4.62, 1.95, 40.89], [3.11, 3.96, 40.83], [2.4, 0.6, 40.41], [3.12, 14.57, 40.36], [1.07, 5.02, 39.78], [5.54, 3.67, 39.25], [6.35, 1.24, 39.24], [5.49, 14.29, 38.87], [4.05, 16.32, 38.74], [3.68, 2.34, 38.57], [3.24, 4.75, 38.4], [1.76, 14.97, 38.27], [1.02, 3.44, 37.87], [1.82, 1.01, 37.87], [6.21, 16.03, 37.31], [4.11, 14.67, 36.79], [4.99, 4.1, 36.73], [4.2, 0.7, 36.35], [2.75, 2.77, 36.24], [2.35, 5.19, 36.03], [1.83, 15.76, 35.86], [0.46, 1.4, 35.78], [6.1, 14.5, 35.3], [0.48, 3.85, 35.39], [4.86, 2.55, 34.79], [2.87, 1.16, 34.29], [3.54, 14.87, 34.3], [2.83, 3.63, 33.82], [1.37, 13.72, 33.87], [1.12, 16.09, 33.41], [0.37, 2.26, 33.47], [5.59, 4.44, 33.43], [5.25, 0.41, 33.68], [6.05, 14.53, 32.41], [3.6, 13.5, 32.23], [1.35, 3.86, 31.78], [2.09, 12.37, 43.63], [1.81, 8.32, 43.61], [0.11, 10.64, 43.71], [6.15, 13.17, 43.8], [6.01, 7.37, 43.39], [4.47, 9.27, 43.35], [3.76, 6.24, 43.04], [4.42, 11.75, 42.93], [2.41, 10.33, 42.38], [0.32, 9.06, 41.72], [1.12, 6.4, 41.81], [0.3, 11.52, 41.42], [5.35, 5.28, 41.25], [5.01, 7.71, 41.07], [4.58, 10.15, 40.89], [3.07, 12.16, 40.83], [2.36, 8.79, 40.41], [3.16, 6.38, 40.36], [1.03, 13.21, 39.78], [5.5, 11.86, 39.25], [6.31, 9.43, 39.24], [5.53, 6.1, 38.87], [4.09, 8.13, 38.74], [3.64, 10.53, 38.57], [3.21, 12.94, 38.4], [1.8, 6.78, 38.27], [0.98, 11.63, 37.87], [1.78, 9.2, 37.87], [6.28, 7.84, 37.31], [4.22, 6.5, 36.73], [4.93, 12.27, 36.75], [4.23, 8.9, 36.31], [2.7, 10.9, 36.21], [2.26, 13.31, 36.11], [1.98, 7.59, 35.85], [0.47, 9.56, 35.68], [6.28, 6.38, 35.32], [0.38, 12.02, 35.38], [4.9, 10.72, 34.86], [2.93, 9.32, 34.21], [3.66, 6.84, 34.09], [2.91, 11.73, 33.73], [1.39, 5.59, 33.63], [1.2, 7.99, 33.29], [0.78, 10.44, 33.34], [5.63, 12.23, 33.09], [5.24, 9.01, 33.24], [5.74, 6.7, 32.65], [3.51, 5.28, 32.12], [1.32, 12.4, 31.84]], "relaxed_positions_A": [[4.07, 11.39, 6.6], [2.62, 12.72, 7.41], [1.8, 9.46, 8.07], [5.43, 11.33, 8.31], [5.77, 13.47, 8.7], [3.74, 14.06, 8.8], [0.5, 6.12, 9.14], [2.55, 6.59, 9.64], [4.07, 10.75, 9.95], [2.62, 12.31, 9.7], [1.18, 15.76, 10.08], [5.82, 7.81, 10.04], [5.3, 1.7, 10.52], [0.72, 9.05, 11.08], [6.01, 5.81, 11.1], [2.2, 7.53, 11.6], [3.24, 4.07, 11.62], [6.4, 12.14, 11.67], [4.1, 0.33, 11.74], [0.24, 2.2, 12.0], [5.55, 15.29, 12.38], [0.91, 6.11, 12.67], [0.51, 0.3, 13.25], [5.05, 8.33, 13.41], [3.47, 12.19, 13.41], [2.03, 13.77, 13.47], [3.75, 1.39, 13.63], [5.77, 1.99, 14.04], [2.46, 10.35, 14.17], [3.96, 5.45, 14.52], [0.44, 10.9, 14.64], [0.8, 13.01, 15.12], [4.48, 15.01, 15.37], [2.56, 6.71, 15.58], [3.74, 11.55, 15.59], [1.82, 3.24, 15.8], [5.5, 5.24, 16.05], [5.86, 7.36, 16.53], [2.34, 12.8, 16.66], [3.84, 7.9, 17.0], [0.53, 16.27, 17.13], [2.63, 0.47, 17.54], [4.27, 4.48, 17.71], [1.25, 9.93, 17.76], [2.83, 6.07, 17.76], [5.87, 1.56, 17.93], [5.33, 12.09, 18.47], [0.73, 2.91, 18.86], [6.06, 16.01, 19.11], [2.27, 1.48, 19.46], [3.15, 14.28, 19.55], [6.46, 6.08, 19.55], [4.11, 10.69, 19.63], [0.24, 12.55, 19.99], [5.65, 9.26, 20.23], [1.05, 0.08, 20.62], [0.51, 10.61, 21.17], [5.13, 2.24, 21.33], [3.55, 6.1, 21.33], [2.1, 7.69, 21.38], [3.75, 11.7, 21.55], [5.77, 12.29, 21.96], [2.54, 4.27, 22.09], [3.96, 15.75, 22.44], [0.52, 4.81, 22.56], [0.88, 6.93, 23.04], [4.56, 8.93, 23.29], [2.64, 0.62, 23.5], [3.82, 5.46, 23.51], [1.82, 13.54, 23.72], [5.5, 15.54, 23.97], [5.94, 1.27, 24.45], [2.42, 6.72, 24.57], [3.92, 1.82, 24.92], [0.61, 10.18, 25.05], [2.63, 10.78, 25.46], [4.27, 14.78, 25.63], [2.83, 16.37, 25.68], [1.33, 3.84, 25.68], [5.9, 11.85, 25.93], [5.66, 6.12, 26.85], [0.77, 13.23, 26.79], [6.22, 9.91, 27.11], [2.36, 11.83, 27.36], [3.19, 8.11, 27.49], [6.35, 16.33, 27.42], [4.35, 4.63, 27.83], [0.49, 6.53, 28.45], [5.98, 3.23, 28.31], [1.21, 10.39, 28.57], [0.63, 4.49, 29.63], [5.27, 12.38, 29.29], [3.86, 15.41, 29.58], [2.69, 0.6, 28.85], [3.87, 5.69, 29.77], [5.87, 6.18, 30.35], [2.49, 13.67, 30.16], [0.62, 14.71, 30.36], [1.04, 0.48, 30.27], [4.65, 2.36, 30.9], [4.19, 15.7, 31.8], [1.86, 1.57, 32.04], [2.13, 4.22, 43.7], [1.85, 0.17, 43.67], [0.15, 2.49, 43.77], [6.19, 5.02, 43.87], [5.97, 15.61, 43.46], [4.51, 1.12, 43.42], [3.72, 14.48, 43.11], [4.46, 3.6, 43.0], [2.45, 2.19, 42.45], [0.36, 0.91, 41.79], [1.08, 14.64, 41.88], [0.34, 3.37, 41.48], [5.32, 13.52, 41.32], [4.97, 15.96, 41.14], [4.62, 2.0, 40.96], [3.11, 4.01, 40.9], [2.4, 0.64, 40.48], [3.12, 14.62, 40.43], [1.07, 5.06, 39.85], [5.54, 3.71, 39.32], [6.35, 1.29, 39.31], [5.49, 14.34, 38.94], [4.05, 16.37, 38.8], [3.69, 2.39, 38.64], [3.25, 4.8, 38.47], [1.76, 15.02, 38.34], [1.02, 3.49, 37.94], [1.82, 1.05, 37.94], [6.21, 16.06, 37.36], [4.13, 14.71, 36.84], [5.01, 4.16, 36.79], [4.2, 0.75, 36.43], [2.75, 2.81, 36.28], [2.33, 5.24, 36.06], [1.83, 15.8, 35.95], [0.45, 1.43, 35.82], [6.1, 14.51, 35.33], [0.49, 3.88, 35.42], [4.86, 2.59, 34.86], [2.86, 1.18, 34.35], [3.52, 14.94, 34.35], [2.84, 3.66, 33.85], [1.39, 13.76, 33.9], [1.09, 16.12, 33.49], [0.35, 2.28, 33.51], [5.63, 4.44, 33.4], [5.22, 0.46, 33.7], [6.07, 14.54, 32.39], [3.59, 13.56, 32.29], [1.36, 3.84, 31.79], [2.09, 12.42, 43.7], [1.81, 8.36, 43.67], [0.11, 10.68, 43.77], [6.15, 13.22, 43.87], [6.01, 7.41, 43.46], [4.47, 9.32, 43.42], [3.76, 6.29, 43.11], [4.42, 11.79, 43.0], [2.41, 10.38, 42.45], [0.32, 9.11, 41.79], [1.12, 6.45, 41.88], [0.3, 11.57, 41.48], [5.36, 5.33, 41.32], [5.01, 7.76, 41.14], [4.58, 10.19, 40.96], [3.07, 12.2, 40.9], [2.36, 8.84, 40.48], [3.16, 6.42, 40.43], [1.03, 13.26, 39.85], [5.51, 11.91, 39.32], [6.31, 9.48, 39.31], [5.53, 6.14, 38.94], [4.09, 8.17, 38.8], [3.65, 10.58, 38.64], [3.21, 12.99, 38.47], [1.8, 6.83, 38.34], [0.98, 11.68, 37.94], [1.78, 9.25, 37.94], [6.28, 7.88, 37.36], [4.22, 6.54, 36.77], [4.95, 12.31, 36.8], [4.23, 8.94, 36.36], [2.71, 10.94, 36.25], [2.26, 13.35, 36.15], [1.97, 7.64, 35.92], [0.48, 9.57, 35.68], [6.28, 6.4, 35.33], [0.41, 12.02, 35.41], [4.9, 10.74, 34.9], [2.9, 9.35, 34.25], [3.63, 6.88, 34.11], [2.89, 11.75, 33.77], [1.4, 5.6, 33.6], [1.18, 8.0, 33.29], [0.76, 10.45, 33.29], [5.64, 12.25, 33.11], [5.19, 9.06, 33.2], [5.72, 6.72, 32.67], [3.54, 5.28, 32.13], [1.3, 12.46, 31.88]], "largest_force_eV_per_A": 0.023}, "notes_on_the_results": {"warnings": ["Ba₃P₁₄'s bare levels, and so the dipole, are those of its partly filled plane, and may be far from a real surface's. So may the line-up, where the crystals hardly bond.", "The joined cell has rearranged, moving an atom of P in Ba₃P₁₄ by 1.2 Å, and another search could end elsewhere.", "The crystals have begun to react or mix, and the values include that. These atoms have lost at least half of their shortest bonds to their own crystal, and are bonded to the other: 2 P of Ba₃P₁₄ (from P to Cu).", "Alone, the slab of CuAl has rearranged, moving an atom of Cu by 2.7 Å. Its bare levels are that slab's, and the work is measured against it.", "The joined cell is the search's own, and wasn't started again from the lower bare film, so it may not be the lowest. A lower one would have a higher work, and could have another line-up and dipole.", "The comparison with measurements had each search's own bare slabs and joined cell, so it doesn't test a work that is found this way.", "The comparison with measurements had no search of the whole zone, and took every spin–orbit shift from r²SCAN, so it doesn't test how the edges of Ba₃P₁₄ are found here."]}, "run_times": ["structure search with the learned potential PET-MAD and D3 (202 atoms): 672 s on 16 vCPUs (AMD EPYC).", "r²SCAN+rVV10 potentials and edges of a bulk crystal in our DFT code (34 atoms): 13 s on 16 vCPUs (AMD EPYC).", "HSE06 band edges of a bulk crystal in our DFT code (34 atoms): 10 s on 60 vCPUs (AMD EPYC).", "r²SCAN+rVV10 relaxation of a slab in our DFT code, 7 runs (100 to 202 atoms): 153 to 1,699 s each on 16 vCPUs (AMD EPYC, Intel Xeon).", "r²SCAN+rVV10 single point of a slab in our DFT code, 7 runs (100 to 202 atoms): 177 to 863 s each on 16 vCPUs (Intel Xeon).", "r²SCAN+rVV10 relaxation of the film that starts from the table's slab in our DFT code (100 atoms): 373 s on 16 vCPUs (Intel Xeon).", "r²SCAN+rVV10 single point of the film that starts from the table's slab in our DFT code (100 atoms): 85 s on 16 vCPUs (Intel Xeon).", "HSE06 band edges of Ba₃P₁₄, at listed points and over the zone, in our DFT code (34 atoms): 33 s on 16 vCPUs (Intel Xeon)."]}